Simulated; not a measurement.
{"title": "Electromigration barriers: the Al vacancy in Al3Li", "crystal": {"formula": "Al3Li", "structure": "L12", "space group": "Pm-3m (221)", "r²SCAN conventional cell's edges in Å, and its angles": [4.001, 4.001, 4.001, 90.0, 90.0, 90.0]}, "method": "Plane-wave PAW DFT in our DFT code, in a periodic cell of 108 sites, at the perfect crystal's lattice at 0 K, with no spin–orbit coupling or zero-point energy. The learned potential PET-MAD proposed the starting structures, and gives none of the values. Structures and vibrations are r²SCAN's, without spin, with 0.25 eV of Gaussian smearing and k-points about 0.26 Å⁻¹ apart. Energies are single points on an interpolated mesh that is three times as fine, extrapolated from 0.15 eV of smearing to none, each with a search for lower electronic and magnetic states at 0.37 Å⁻¹. PBEsol and RPBE take those structures, scaled to their own volumes of the crystal. The smooth cutoff's middle is 360 eV in r²SCAN and 360 eV in the others. Each energy is corrected to zero pressure, by r²SCAN's stress and bulk modulus. The vibrations of form 2, form 3, the saddle of hop 3 and the saddle of hop 5 were run separately, in 9 minutes on an H100, and aren't among its listed runs.", "lab_check": "This method missed its lab check. The main method differed from the measured values of 12 energies of vacancies' formation and migration by 12% on average; 5 elements' activation energies of self-diffusion by 3% on average; 5 elements' diffusion coefficients at high temperatures by a factor of 6.9 on average (all too low); 7 tracers' activation energies in compounds by 27% on average (5 too high); and 4 tracers' diffusion coefficients in compounds by a factor of 110 on average (all too low). Those are in Al, Co, Cu, Mo, MoSi2, Ni2Si, Ni3Al, NiAl, TiAl and W, and we found no firm value for Ru, Rh or Ir. Only the compounds' tracers were outside our limits. Compounds were taken as exactly stoichiometric, though a slight excess of one element can move their energies by more than these misses.", "our_tests": "In r²SCAN, in five or six crystals of high symmetry, cells of over twice the size moved 24 single defects' formation energies by 2% on average (0.13 eV at most), and 10 vacancies' barriers by 2% (0.08 eV). One of those cells' 9 searches for an interstitial missed its lowest form, by 0.2 eV. Denser k-points moved such energies by under 1% on average, and prefactors by up to threefold. A second search, on another potential, repeated 20 of 20 defects' barriers, and VASP's single points differed on 13 by under 1% on average (0.04 eV at most). A search can still miss a lower form or route. ", "about": "As this defect travels it carries 1 Al atom the other way. A migration barrier is the highest saddle of the lowest route found on which the defect advances without end, over the lowest form that has the same atoms, which needn't lie on that route. How much it carries depends on its number too, so the activation energy adds its formation energy, with atoms taken from or given to the bulk. That is an effective energy at 300 °C, with the chemical potentials that the bulk's single defects set at the exact composition. Rates are from classical harmonic transition-state theory, with the forms in equilibrium with each other, and are poor for barriers under about 0.15 eV. All methods use r²SCAN's vibrations of all the free atoms, in which any mode under 1.0 THz counts as that, but for a saddle's unstable one. Diffusion is that of a walk on the listed hops. A hop with no prefactor of its own takes that of r²SCAN's limiting one, and a form with no vibrations of its own takes the entropy of r²SCAN's lowest. The walk's count of parallel paths can be threefold off. The temperatures stand for a working chip, an accelerated test and the hottest step in making its wiring, at zero pressure. The current's force isn't calculated here. Lengths are in Å, volumes in Å³, charges in e and moments in μB. Bader charges are rough, and are left out where the program found their basins unstable. In r²SCAN the Al vacancy rests at 0 K as Li vacancy and Li on Al's site, which is 0.02 eV lower, and its barrier counts from there.", "search": {"about": "The potential tried hops of near atoms of either element into an empty site, and of two in a chain where one alone fell back. The defect had to stay within about 5 Å across, with at most three further misplaced atoms or empty sites. It sought no saddle over 7 eV. r²SCAN screened the likely hops by single points, and refined the lowest routes by climbing-image elastic bands.", "on the potential": {"forms": 7, "elastic bands": 14}, "in r²SCAN": {"single points": 17, "relaxations": 6, "elastic bands": 6}}, "effective formation energy of its lowest form, eV": {"r²SCAN": 0.9, "PBEsol": 0.92, "RPBE": 0.82, "spread": "0.10 eV, or 12% of their mean size"}, "binding energy of form 1 against its parts far apart (Li vacancy and Li on Al's site), in eV, positive if bound": {"r²SCAN": -0.01, "PBEsol": -0.01, "RPBE": -0.01}, "supercell": [[12.0029, 0.0, 0.0], [0.0, 12.0029, 0.0], [0.0, 0.0, 12.0029]], "perfect crystal, in r²SCAN": {"Li": {"mean Bader charge": 0.85, "mean Bader volume": 3.3}, "Al": {"mean Bader charge": -0.28, "mean Bader volume": 20.2}}, "forms, with energies over each method's lowest": [{"form": 1, "energy, eV": {"r²SCAN": 0.0, "PBEsol": 0.0, "RPBE": 0.0}, "in r²SCAN": {"parts": [{"part": "Li vacancy", "neighbours": {"Al": "2 at 2.76, 10 at 2.79"}, "neighbours in the perfect cell": {"Al": "12 at 2.83"}, "neighbours' mean Bader charges": {"Al": -0.24}}, {"part": "Li on Al's site", "neighbours": {"Li": "3 at 2.81, 1 at 2.83", "Al": "8 at 2.85"}, "Bader charge": 0.84, "Bader volume": 3.6}], "the parts' distances from each other, from an antisite's lattice site": [4.9], "structure": {"elements, in order": "Li27Al80", "positions": [[1.9917, 1.9909, 0.0094], [0.0061, 0.0059, 0.009], [0.0012, 0.0013, 7.9849], [0.0082, 3.9859, 0.0092], [0.0009, 3.9921, 4.0094], [0.0013, 3.9912, 7.9847], [0.0094, 8.0109, 0.0079], [0.0058, 8.0089, 3.9978], [0.0069, 8.0103, 7.9969], [3.9862, 0.0081, 0.0091], [3.9921, 0.0008, 4.0092], [3.9914, 0.0013, 7.9848], [3.9895, 3.9895, 0.0033], [3.9938, 3.9939, 4.01], [3.9984, 3.9985, 7.993], [3.9894, 8.0051, 0.0019], [3.9854, 8.0105, 3.9981], [3.9917, 8.004, 8.0038], [8.0107, 0.0098, 0.0079], [8.009, 0.006, 3.9976], [8.0105, 0.007, 7.9968], [8.0052, 3.9895, 0.0021], [8.0103, 3.9855, 3.9981], [8.0041, 3.9917, 8.0035], [8.0032, 8.0035, 0.0018], [8.0104, 8.011, 3.9956], [8.0042, 8.0041, 8.0049], [1.9675, -0.002, 2.0655], [-0.0013, 1.968, 2.0647], [1.9772, 1.9771, 4.0226], [1.9713, -0.0058, 5.9692], [-0.0056, 1.9709, 5.9695], [1.9964, 1.9961, 7.9735], [1.9989, 0.002, 9.9729], [0.0017, 1.9985, 9.9731], [1.9984, 5.9831, 0.0026], [1.9977, 3.9947, 2.0338], [0.0001, 6.0011, 2.0034], [1.9993, 5.992, 3.9964], [1.9969, 4.0032, 5.9976], [0.0028, 5.9989, 5.9998], [1.9982, 5.9918, 8.0046], [1.9975, 3.9968, 9.9744], [-0.0006, 6.0011, 10.0009], [1.9964, 10.0276, 0.0056], [1.9962, 8.0073, 2.0062], [-0.0017, 10.03, 2.0302], [1.9706, 10.0373, 3.9979], [1.9954, 8.0071, 5.9974], [0.0023, 10.0346, 5.9722], [1.9961, 10.0169, 8.0014], [1.9985, 8.0056, 10.0007], [-0.0006, 10.0048, 10.0004], [5.9832, 1.9988, 0.0023], [6.0008, 0.0004, 2.0034], [3.9946, 1.9977, 2.0338], [5.9919, 1.9993, 3.9964], [5.9987, 0.0028, 5.9999], [4.0032, 1.997, 5.9977], [5.9919, 1.9983, 8.0043], [6.0012, -0.0003, 10.0007], [3.9973, 1.9983, 9.9743], [5.9996, 5.9993, 0.0034], [6.0014, 3.9989, 2.0041], [3.999, 6.0016, 2.0041], [5.9974, 5.9975, 3.9973], [5.9997, 3.9954, 5.9997], [3.9953, 5.9999, 5.9998], [5.997, 5.9969, 8.0023], [6.001, 3.9976, 10.0016], [3.9977, 6.0007, 10.0018], [5.9988, 10.0069, 0.0029], [5.9968, 8.0047, 1.9963], [3.9954, 10.009, 2.007], [5.9965, 10.0086, 3.9972], [5.9931, 8.0052, 5.9998], [3.9918, 10.0093, 5.9978], [5.9964, 10.0089, 8.0029], [5.997, 8.006, 10.0085], [3.9979, 10.0057, 10.0008], [10.0275, 1.9963, 0.0056], [10.0307, -0.0017, 2.0305], [8.0076, 1.9961, 2.0062], [10.0381, 1.9709, 3.9976], [10.0345, 0.0024, 5.9715], [8.0072, 1.9952, 5.9973], [10.017, 1.996, 8.0013], [10.0048, -0.0006, 10.0006], [8.0059, 1.9986, 10.0006], [10.0066, 5.9991, 0.0031], [10.0091, 3.9959, 2.0069], [8.0044, 5.997, 1.9964], [10.0082, 5.9969, 3.9973], [10.0093, 3.992, 5.9977], [8.005, 5.9933, 5.9999], [10.009, 5.9965, 8.003], [10.0058, 3.998, 10.0009], [8.0062, 5.9969, 10.0086], [10.0083, 10.0088, 0.0047], [10.0111, 8.0072, 1.9984], [8.0068, 10.0117, 1.9984], [10.038, 10.0376, 3.9981], [10.0145, 8.0076, 5.997], [8.0075, 10.0147, 5.9969], [10.0113, 10.0115, 7.9997], [10.0083, 8.0044, 10.0086], [8.0042, 10.0085, 10.0084]]}}}, {"form": 2, "energy, eV": {"r²SCAN": 0.02, "PBEsol": 0.05, "RPBE": 0.05}, "in r²SCAN": {"parts": ["Al vacancy"], "its vibrations' entropy over form 1's, with thermal expansion, in k": -0.3, "its share of these defects at 300 °C": 0.05}}, {"form": 3, "energy, eV": {"r²SCAN": 0.04, "PBEsol": 0.04, "RPBE": 0.04}, "in r²SCAN": {"parts": ["Li vacancy", "Li on Al's site"], "the parts' distances from each other, from an antisite's lattice site": [2.83], "its vibrations' entropy over form 1's, with thermal expansion, in k": 0.0, "its share of these defects at 300 °C": 0.17}}, {"form": 4, "energy, eV": {"r²SCAN": 0.41, "PBEsol": 0.39, "RPBE": 0.39}, "in r²SCAN": {"parts": ["Al vacancy", "Li on Al's site", "Al on Li's site"], "the parts' distances from each other, from an antisite's lattice site": [4.0, 2.83, 2.83]}}, {"form": 5, "energy, eV": {"r²SCAN": 0.44, "PBEsol": 0.44, "RPBE": 0.43}, "in r²SCAN": {"parts": ["Al vacancy", "Li on Al's site", "Al on Li's site"], "the parts' distances from each other, from an antisite's lattice site": [2.83, 2.83, 2.83]}}, {"form": 6, "energy, eV": {"r²SCAN": 0.45, "PBEsol": 0.41, "RPBE": 0.41}, "in r²SCAN": {"parts": ["Li vacancy", "Li on Al's site", "Li on Al's site", "Al on Li's site"], "the parts' distances from each other, from an antisite's lattice site": [2.83, 2.83, 4.0, 4.0, 2.83, 2.83]}}], "hops, with energies likewise": [{"hop": 1, "from form": 3, "to form": 2, "moves": ["Li goes 2.67 Å along about ⟨110⟩, from Al's site to Li's site"], "saddle, eV": {"r²SCAN": 0.45, "PBEsol": 0.45, "RPBE": 0.43}}, {"hop": 2, "from form": 5, "to form": 5, "moves": ["Li goes 2.74 Å along about ⟨01-1⟩, from Al's site to Al's site"], "saddle, eV": {"r²SCAN": 0.8, "PBEsol": 0.8, "RPBE": 0.77}}, {"hop": 3, "from form": 4, "to form": 6, "moves": ["Li goes 2.66 Å along about ⟨110⟩, from Li's site to Al's site"], "saddle, eV": {"r²SCAN": 0.85, "PBEsol": 0.8, "RPBE": 0.78}, "r²SCAN Vineyard prefactor from form 1, THz": 5.4}, {"hop": 4, "from form": 2, "to form": 2, "moves": ["Al goes 2.87 Å along about ⟨101⟩, from Al's site to Al's site"], "saddle, eV": {"r²SCAN": 0.75, "PBEsol": 0.69, "RPBE": 0.67}, "r²SCAN Vineyard prefactor from form 1, THz": 8.2}, {"hop": 5, "from form": 3, "to form": 4, "moves": ["Al goes 2.65 Å along about ⟨1-10⟩, from Al's site to Li's site"], "saddle, eV": {"r²SCAN": 0.87, "PBEsol": 0.77, "RPBE": 0.74}, "r²SCAN Vineyard prefactor from form 1, THz": 3.3}, {"hop": 6, "from form": 3, "to form": 5, "moves": ["Al goes 2.77 Å along about ⟨101⟩, from Al's site to Li's site"], "saddle, eV": {"r²SCAN": 0.95, "PBEsol": 0.83, "RPBE": 0.8}}], "directions": {"in any direction": {"the hops in one period of r²SCAN's route, each in some orientation and sense": [4, 4], "limiting hop": {"r²SCAN": 4, "PBEsol": 4, "RPBE": 4}, "migration barrier, eV": {"r²SCAN": 0.75, "PBEsol": 0.69, "RPBE": 0.67, "spread": "0.08 eV, or 11% of their mean size"}, "each method's limiting saddle over the plain Al vacancy, eV": {"r²SCAN": 0.73, "PBEsol": 0.64, "RPBE": 0.62}, "activation energy, with its formation, eV": {"r²SCAN": 1.66, "PBEsol": 1.61, "RPBE": 1.49, "spread": "0.17 eV, or 10% of their mean size"}, "r²SCAN migration volume": 2.9, "rates": {"r²SCAN unstable mode, i THz": 3.4, "r²SCAN Vineyard prefactor from form 1, in the fixed cell, THz": 8.2, "prefactor with thermal expansion, as used, THz": 20.0, "log10 of the passages over one such saddle each way, per second, over the number of defects in the lowest form": {"100 °C": {"r²SCAN": 3.1, "PBEsol": 4.0, "RPBE": 4.2, "spread": 1.1}, "300 °C": {"r²SCAN": 6.7, "PBEsol": 7.2, "RPBE": 7.4, "spread": 0.7}, "400 °C": {"r²SCAN": 7.7, "PBEsol": 8.1, "RPBE": 8.2, "spread": 0.5}}}, "log10 of the defect's own diffusion coefficient at 300 °C, in cm²/s": {"r²SCAN": -9.3, "PBEsol": -8.7, "RPBE": -8.6}, "limiting saddle, in r²SCAN": {"moving atoms": [{"element": "Al", "off the straight line": 0.0, "neighbours": {"Al": "2 at 2.58, 2 at 3.06, 2 at 3.10", "Li": "2 at 2.61"}}], "structure": {"elements, in order": "Li27Al80", "positions": [[0.057, 0.0432, -0.0033], [-0.007, 0.0039, 4.008], [0.0044, 0.013, 7.9955], [0.057, 3.9578, -0.0033], [-0.007, 3.9973, 4.0081], [0.0045, 3.988, 7.9955], [-0.0122, 8.0018, -0.0018], [-0.0068, 8.0017, 4.0078], [0.0, 8.0018, 8.0011], [4.0226, -0.1508, -0.0218], [4.0042, 0.0433, 3.944], [3.9988, 0.0247, 8.0131], [4.0227, 4.1515, -0.0219], [4.0043, 3.958, 3.9442], [3.9989, 3.9764, 8.013], [4.0056, 8.0019, -0.0045], [4.0028, 8.0017, 4.0133], [3.9985, 8.0019, 7.9909], [7.9908, 0.0248, 0.0021], [8.0084, 0.0132, 3.9966], [7.9938, 0.0273, 8.0101], [7.9907, 3.9763, 0.0021], [8.0084, 3.9879, 3.9967], [7.9937, 3.9738, 8.0102], [8.013, 8.0018, 0.0025], [8.0028, 8.0019, 4.0011], [8.0022, 8.0018, 8.0017], [1.959, -0.1409, 2.042], [0.0379, 2.0005, 2.0026], [1.9983, 2.0005, 3.963], [2.006, 0.0084, 5.9881], [0.0068, 2.0005, 5.9883], [2.0107, 2.0005, 8.0007], [2.0058, -0.0038, 9.9987], [0.0117, 2.0005, 9.984], [1.9928, 6.0316, -0.0151], [1.9589, 4.1419, 2.042], [-0.0208, 6.0137, 2.0014], [1.9995, 6.0137, 4.0218], [2.006, 3.9926, 5.9881], [0.001, 5.9907, 6.0012], [2.0003, 5.9758, 8.0031], [2.0059, 4.0047, 9.9987], [-0.0037, 5.9913, 9.9986], [1.9928, 9.9722, -0.0151], [1.9897, 8.0019, 2.0112], [-0.0208, 9.9902, 2.0014], [1.9995, 9.9902, 4.0218], [2.0055, 8.002, 6.0189], [0.001, 10.0132, 6.0012], [2.0002, 10.0281, 8.0031], [1.9971, 8.002, 9.9869], [-0.0037, 10.0125, 9.9986], [5.8932, 2.0005, 0.0693], [6.0053, -0.0037, 1.9952], [2.9813, 2.0005, 1.0196], [6.0199, 2.0005, 3.9893], [6.001, 0.0072, 5.9985], [4.0034, 2.0005, 5.9708], [5.9765, 2.0005, 8.0166], [5.993, 0.0159, 10.0109], [3.9317, 2.0004, 10.1107], [6.0191, 6.0221, -0.0086], [6.0052, 4.0047, 1.9951], [4.0161, 6.0316, 2.0081], [6.0053, 5.9914, 4.0047], [6.0011, 3.9938, 5.9985], [4.0037, 5.9811, 5.999], [6.0006, 5.9862, 8.0014], [5.993, 3.9851, 10.0109], [4.0096, 6.0221, 9.9848], [6.0192, 9.9818, -0.0086], [6.017, 8.0019, 2.0039], [4.0161, 9.9722, 2.0082], [6.0053, 10.0126, 4.0047], [5.9944, 8.002, 6.003], [4.0038, 10.0228, 5.9989], [6.0007, 10.0177, 8.0015], [6.0097, 8.002, 9.9942], [4.0096, 9.9818, 9.9848], [10.0331, 2.0005, -0.0024], [10.0158, 0.0083, 1.9949], [8.0032, 2.0005, 1.9903], [10.0157, 2.0005, 3.9942], [10.0043, 0.0177, 5.9996], [7.9874, 2.0005, 5.9875], [10.0164, 2.0005, 8.0165], [10.0053, 0.0071, 10.0029], [7.9873, 2.0005, 10.0274], [10.0049, 5.981, -0.0028], [10.0158, 3.9926, 1.9949], [8.0008, 5.9758, 2.0008], [10.0027, 5.9907, 3.9999], [10.0043, 3.9833, 5.9996], [8.0022, 5.986, 6.0025], [10.0014, 5.986, 8.0017], [10.0054, 3.9938, 10.0029], [8.0025, 5.9862, 10.0033], [10.0049, 10.0228, -0.0028], [9.9849, 8.002, 1.9955], [8.0008, 10.0281, 2.0008], [10.0027, 10.0132, 4.0], [10.0005, 8.002, 6.0034], [8.0022, 10.0179, 6.0024], [10.0014, 10.0179, 8.0017], [10.0009, 8.002, 10.0095], [8.0024, 10.0177, 10.0033]]}}}}, "for reference, copper's vacancy, calculated alike": {"migration barrier, eV": {"r²SCAN": 0.81, "PBEsol": 0.82, "RPBE": 0.69}, "activation energy, with its formation, eV": {"r²SCAN": 1.96, "PBEsol": 2.07, "RPBE": 1.68}}, "run_times": ["r²SCAN relaxation of the crystal, and its stresses in each functional, in our DFT code (4 atoms): 23 s on 16 vCPUs (AMD EPYC).", "r²SCAN relaxation in our DFT code (108 atoms): 10 s on 16 vCPUs (AMD EPYC).", "r²SCAN single point, with a search for lower electronic states, in our DFT code, 13 runs (107 to 108 atoms): 11 to 27 s each on one H200.", "PBEsol single point, with a search for lower electronic states, in our DFT code, 13 runs (107 to 108 atoms): 9 to 20 s each on one H200.", "RPBE single point, with a search for lower electronic states, in our DFT code, 13 runs (107 to 108 atoms): 9 to 20 s each on one H200.", "r²SCAN vibrations in our DFT code, 4 runs (107 to 108 atoms): 8 to 149 s each on one H200.", "search for forms and paths on a learned potential (107 atoms): 125 s on 16 vCPUs (AMD EPYC).", "r²SCAN single points on proposed structures in our DFT code, 3 runs (107 atoms): 9 to 12 s each on one H200.", "r²SCAN relaxation in our DFT code, 6 runs (107 atoms): 6 to 11 s each on one H200.", "r²SCAN climbing-image elastic band in our DFT code, 6 runs (107 atoms): 11 to 21 s each on one H200."]}